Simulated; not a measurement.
{"formula": "Hf2Ti3Ir", "space_group": "P6_3/mmc", "property": "Bader charges", "method": {"name": "r²SCAN, with Bader's analysis of the density", "program": "our DFT code", "known_error": "In our tests on over 100 crystals, our DFT code's and VASP's mean charges of an element differed by 0.01 e in the median, and by about 0.3 e at most, in perchlorates, where our DFT code's match a calculation with all the electrons."}, "notes": ["A Bader charge is not an oxidation state: in a salt it's usually smaller, and in an alloy it also counts how the atoms share the space.", "Our own script averages the atoms' charges, and gives any maximum of the density on a bond between two like atoms of a non-metal or metalloid to those atoms.", "Electrons between the atoms, as in an electride, count as an atom's unless the density has a maximum there.", "The values leave out spin–orbit coupling."], "caution": "The crystal's structure or ground state is in some doubt; see the notes after the results.", "structure": {"cell": {"a": 5.51, "c": 8.222}, "sites": [["Hf", "4f", "1/3", "2/3", 0.0643], ["Ti", "6h", 0.831, 0.662, 0.25], ["Ir", "2a", 0, 0, 0]], "relaxed_in": "r²SCAN", "starting_structure": "a guess, made by putting other elements into another crystal's structure, and relaxing or resizing it with learned potentials"}, "values": {"mean_charges_e": {"Hf": 0.72, "Ti": 0.47, "Ir": -2.84}, "mean_basin_volumes_Å3": {"Hf": 18.7, "Ti": 14.1, "Ir": 28.5}}, "ground_state": {"method": "r²SCAN", "program": "our DFT code", "energy_above_hull_meV_per_atom": 0, "magnetic_order": "ferromagnetic", "kind_of_order_is_decided_in_this_method": false}, "notes_on_the_results": {"notes": ["The remaining notes are on the crystal's structure and ground state.", "The magnetic order is undecided, since the lowest states are too close to rank with confidence. DFT often gives a metal weak moments that the real one lacks, so this one's may not be real.", "The moments vanish in a run with spin–orbit coupling, so the magnetic order that is given may exist only without it."]}, "run_times": {"this_property": ["Our DFT code, r²SCAN single point with Bader charges (12 atoms, 486 k-points, spin-polarised): 31 s on 16 vCPUs (AMD EPYC)."]}}